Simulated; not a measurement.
{"material": "Cmmm Nb₅B₆(010) on I-42d MgGeP₂(110)", "family": "metals on semiconductors and insulators", "design": {"substrate": "MgGeP2", "film": "Nb5B6", "fit": 1}, "method": "One abrupt interface between two stoichiometric slabs in vacuum, at 0 K, with the film strained to the substrate. Indices are on the axes of each space group's standard setting. Each crystal was relaxed beforehand in r²SCAN+rVV10 in VASP. The learned potential PET-MAD ranked its faces and endings, and with D3 chose the arrangement, and but for magnetic metals and some other magnets set the film's thinning and inner displacements and each slab's far face, which DFT holds as they are. r²SCAN+rVV10 in our DFT code (PAW, 480 eV, dipole correction) relaxed up to 6 Å on each side of the interface, and the same atoms of each slab alone, for up to three pairs of endings. The values are those of the pair with the highest work of separation less the cost of its two cuts, which is the potential's less what the bare slabs gain in DFT. Band edges are those of the unstrained bulk crystals in HSE06, plus any spin–orbit shift from r²SCAN in VASP, lined up by the atoms' potentials in each slab's middle, and followed to the interface along any field there.", "check_against_measurements": {"summary": "The barriers were compared with published measurements on 249 pairs, whatever face was measured and with a pair's two barriers related by its measured gap, and were 0.45 eV off for electrons and 0.53 for holes (root mean square), with the largest misses on wide gaps. Their differences between two substrates under one metal beat predicting none, though for electrons only narrowly without the gaps of over 5 eV, but those between two metals on one substrate didn't: they were 0.44 eV off against 0.38, though 70% of those measured at 0.2 eV or more had the right sign. The works were compared with those of 62 pairs, mostly from liquid drops on ceramics or glass and then raised by 28% (the median by which the solid metals' calculated surface energies exceed their liquids' measured surface tensions), and were 0.76 J/m² too high on average, most of all on nitrides, SiC and diamond, and their differences were worse than predicting none (1.04 against 0.54 J/m²). The dipole is unchecked. Where two metals' barriers were calculated to differ by 0.65 eV or more, the measured difference was typically a third of that, so a ranking of metals is the calculation's, and may not hold in real contacts. The 25 electron barriers that were calculated at 0.6 eV or less, with 1.5 eV or more for holes, were 0.5 eV too low on average. About a fifth of the library was added after this comparison: most of its magnets, ordered alloys and semimetals, every crystal of over 24 atoms, and those with Pr, Nd or a noble gas. Eleven electron barriers with those metals, seven of them Cr's, were then 0.77 eV off, or 0.43 without Cr on BN, which was 2.2 eV too low. Three more were stopped unfinished.", "properties": {"electron barrier": {"bar": "missed, with an error in a change of substrate of 0.63 eV, against a bar of 0.40 and 1.31 for predicting no change", "least_change_taken_as_resolved": "0.65 eV"}, "hole barrier": {"bar": "missed, with an error in a change of substrate of 0.80 eV, against a bar of 0.40 and 1.71 for predicting no change", "least_change_taken_as_resolved": "0.8 eV"}}, "failed": {"a barrier's change between two metals on one substrate": "an error of 0.44 eV, against a bar of 0.40 and 0.38 for predicting no change", "work of separation": "an error in a change of 1.04 J/m², against a bar of 0.45 and 0.54 for predicting no change"}}, "known_limit": "Against measurements of liquid metals on crystals with a gap, this method's works of separation did worse than predicting no change. They are those of ideal, clean faces, and can be many times the measured ones, above all on diamond, SiC and nitrides. Our DFT code often warns that a k-mesh, which is shifted off Γ, lacks the crystal's symmetry. For 107 bulk crystals with that warning, the HSE06 gaps were within 0.1 eV of VASP's. Its effect on the slabs is untested.", "warnings": ["Nothing tests how far the two crystals would react in time, or whether this interface could be grown. Other faces, endings or oxygen contents can give very different values."], "caution": "Some of these results are doubtful; see the notes after them.", "substrate": {"formula": "MgGeP2", "space_group": "I-42d", "lattice_lengths_A": [5.746, 5.746, 10.588], "face": "(110)", "cells_in_the_ending": 1, "outer_planes_before_relaxing": "MgGeP₂, MgGeP₂ at 2.2 Å", "on_the_relaxed_bare_face": "each element's outermost atom lies at a depth of 0.0 Å for P, 0.7 Å for Mg and 0.8 Å for Ge", "hse06_gap_eV": 2.09, "r2scan_rvv10_gap_without_spin_orbit_coupling_eV": 1.67, "spin_orbit_coupling_included": true, "bare_ionisation_energy_eV": 5.79, "bare_electron_affinity_eV": 3.71}, "film": {"formula": "Nb5B6", "space_group": "Cmmm", "lattice_lengths_A": [3.152, 22.757, 3.299], "face": "(010)", "cells_in_the_ending": 1, "outer_planes_before_relaxing": "Nb, B at 0.7 Å, B at 1.8 Å, Nb at 2.5 Å", "on_the_relaxed_bare_face": "each element's outermost atom lies at a depth of 0.0 Å for Nb and 0.7 Å for B", "note": "The lattice lengths are the unstrained crystal's, and the bare levels the strained film's.", "bare_work_function_eV": 3.86}, "fit": "8 cells of Nb₅B₆(010) on 2 of MgGeP₂(110), with [001] along [1-11], in 86.0 Å² and 248 atoms; the film is strained by +2.4% and +1.0% in the plane and −0.6% along its normal", "values": {"electron_barrier_eV": 0.92, "hole_barrier_eV": 1.16, "work_of_separation_J_per_m2": 3.38, "shortest_distance_across_A": 2.11, "interface_dipole_eV": -0.77}, "standard_errors": {}, "definitions": {"electron_barrier_eV": "The substrate's conduction edge less the Fermi level.", "hole_barrier_eV": "The Fermi level less the substrate's valence edge.", "work_of_separation_J_per_m2": "The energy to part the interface into two relaxed slabs, with the film still strained.", "shortest_distance_across_A": "The shortest distance between an atom of the substrate and one of the film.", "interface_dipole_eV": "How far joining raises the film's levels against the substrate's, from where a common vacuum level puts them."}, "search": ["the learned potential PET-MAD, with D3's dispersion, relaxed 32 placings of 2 pairs of endings, and has a work of separation of 3.38 J/m² for this one", "MgGeP₂ ends, before relaxing and in one cell of its face, in MgGeP₂, MgGeP₂ at 2.2 Å", "Nb₅B₆ ends, before relaxing and in one cell of its face, in Nb, B at 0.7 Å, B at 1.8 Å, Nb at 2.5 Å"], "other_endings": ["in the same DFT with Nb₅B₆ ending in Nb, B at 0.7 Å, B at 1.7 Å, Nb at 2.6 Å, which ranks 0.20 J/m² behind: electron barrier 0.89 eV, hole barrier 1.20 eV, dipole −0.69 eV and work of separation 3.17 J/m², with a bare work function of 3.90 eV for Nb₅B₆ and B–P nearest across (its joined cell's furthest atom, of P, moved 1.44 Å; less sure, for a rearranged joined cell and the start of a reaction or of mixing)"], "bonding": "shortest distance across 2.11 Å (B–P, the film's atom first); contacts within 1.17 times their covalent radii and 0.7 Å of both atoms' shortest: B–P 3.5 per nm² at 2.11–2.21 Å, Nb–P 16.3 per nm² at 2.60–2.76 Å, Nb–Ge 7.0 per nm² at 2.65–2.78 Å, Nb–Mg 8.1 per nm² at 2.77–3.27 Å", "structure": {"cell_A": [[6.673, 0.0, 0.0], [3.221, 12.892, 0.0], [0.0, 0.0, 53.76]], "symbols": "P Mg Ge P P Mg Ge P P Mg Ge P P Mg Ge P P Mg Ge P P Mg Ge P P Mg Ge P P Mg Ge P P Mg Ge P P Mg Ge P P Mg Ge P P Mg Ge P P Mg Ge P P Mg Ge P P Mg Ge P P Mg Ge P P Mg Ge P P Mg Ge P Nb B B Nb B B Nb Nb B B Nb Nb B B Nb B B Nb Nb B B Nb Nb B B Nb B B Nb Nb B B Nb Nb B B Nb B B Nb Nb B B Nb Nb B B Nb B B Nb Nb B B Nb Nb B B Nb B B Nb Nb B B Nb Nb B B Nb B B Nb Nb B B Nb Nb B B Nb B B Nb Nb B B Nb Nb B B Nb B B Nb Nb B B Nb Nb B B Nb B B Nb Nb B B Nb Nb B B Nb B B Nb Nb B B Nb Nb B B Nb B B Nb Nb B B Nb Nb B B Nb B B Nb Nb B B Nb Nb B B Nb B B Nb Nb B B Nb Nb B B Nb B B Nb Nb B B Nb Nb B B Nb B B Nb Nb B B Nb", "substrate_atoms": 72, "positions_from_the_learned_potential_A": [[4.84, 3.84, 7.26], [5.19, 6.23, 7.94], [2.94, 3.09, 8.06], [2.57, 0.84, 7.63], [1.49, 4.1, 9.52], [5.8, 3.23, 9.57], [1.64, 6.43, 9.65], [5.57, 0.72, 9.83], [2.24, 0.7, 11.58], [2.47, 3.22, 11.72], [4.97, 6.44, 11.73], [4.86, 4.12, 11.8], [5.7, 0.9, 13.62], [1.61, 6.45, 13.74], [5.81, 3.22, 13.74], [1.35, 3.93, 13.87], [4.69, 3.93, 15.65], [4.95, 6.45, 15.78], [2.47, 3.22, 15.78], [2.36, 0.9, 15.9], [1.5, 4.13, 17.69], [5.81, 3.22, 17.81], [1.61, 6.45, 17.81], [5.55, 0.71, 17.93], [2.3, 0.65, 19.78], [2.52, 3.17, 19.76], [4.87, 6.44, 19.85], [4.83, 4.12, 19.96], [5.92, 0.89, 21.75], [7.98, 6.63, 21.99], [5.94, 3.24, 21.79], [1.39, 4.12, 21.75], [4.79, 3.6, 23.78], [0.41, 0.38, 23.9], [2.4, 3.51, 23.73], [3.59, 0.36, 24.58], [3.11, 10.29, 7.26], [3.46, 12.67, 7.94], [7.89, 9.53, 8.06], [7.52, 7.29, 7.63], [6.44, 10.55, 9.52], [4.07, 9.67, 9.57], [6.59, 12.88, 9.65], [3.84, 7.17, 9.83], [7.19, 7.14, 11.58], [7.41, 9.67, 11.72], [3.24, 12.89, 11.73], [3.13, 10.56, 11.8], [3.97, 7.35, 13.62], [6.56, 12.89, 13.74], [4.08, 9.67, 13.74], [6.3, 10.38, 13.87], [2.96, 10.38, 15.65], [3.22, 12.89, 15.78], [7.42, 9.67, 15.78], [7.31, 7.35, 15.9], [6.45, 10.57, 17.69], [4.08, 9.67, 17.81], [6.56, 12.89, 17.81], [3.82, 7.15, 17.93], [7.07, 7.19, 19.7], [7.44, 9.68, 19.83], [3.3, 12.86, 19.79], [3.13, 10.56, 20.04], [3.78, 7.41, 21.69], [6.79, 12.77, 21.91], [4.12, 9.72, 22.01], [6.38, 10.26, 22.05], [3.58, 9.98, 24.49], [4.0, 6.26, 23.82], [6.89, 9.94, 24.32], [6.87, 6.63, 24.55], [3.58, 6.73, 46.5], [5.26, 5.11, 45.82], [5.25, 6.73, 44.88], [3.6, 5.12, 43.99], [5.25, 6.73, 43.09], [5.23, 8.34, 42.14], [3.58, 6.73, 41.42], [5.26, 5.12, 39.6], [3.58, 6.73, 38.87], [3.57, 8.34, 37.82], [5.25, 6.73, 37.09], [3.59, 5.12, 35.27], [5.25, 6.73, 34.55], [5.26, 5.12, 33.59], [3.58, 6.73, 32.69], [5.24, 8.34, 31.79], [5.25, 6.73, 30.83], [3.6, 5.12, 30.13], [5.24, 6.74, 28.28], [3.6, 5.12, 27.56], [3.59, 6.69, 26.51], [5.33, 5.03, 25.86], [6.92, 6.73, 46.5], [1.92, 5.11, 45.82], [1.91, 6.73, 44.88], [6.93, 5.12, 43.99], [1.91, 6.73, 43.09], [8.57, 8.34, 42.14], [6.92, 6.73, 41.42], [1.93, 5.12, 39.6], [6.92, 6.73, 38.87], [6.9, 8.34, 37.82], [1.91, 6.73, 37.09], [6.93, 5.12, 35.27], [1.91, 6.73, 34.55], [1.93, 5.12, 33.59], [6.92, 6.73, 32.69], [8.57, 8.34, 31.79], [1.91, 6.73, 30.83], [6.93, 5.12, 30.13], [1.93, 6.74, 28.28], [6.94, 5.11, 27.6], [6.92, 6.73, 26.62], [1.9, 5.11, 25.83], [6.89, 9.95, 46.5], [8.57, 8.34, 45.82], [8.56, 9.95, 44.88], [6.9, 8.34, 43.99], [8.56, 9.95, 43.09], [8.54, 11.56, 42.14], [6.89, 9.95, 41.42], [8.57, 8.34, 39.6], [6.89, 9.95, 38.87], [6.87, 11.56, 37.82], [8.56, 9.95, 37.09], [6.9, 8.34, 35.27], [8.56, 9.95, 34.55], [8.57, 8.34, 33.59], [6.89, 9.95, 32.69], [8.54, 11.56, 31.79], [8.56, 9.95, 30.83], [6.9, 8.34, 30.12], [8.56, 9.94, 28.28], [6.91, 8.34, 27.53], [6.89, 9.95, 26.63], [8.57, 8.37, 25.72], [3.55, 9.95, 46.5], [5.23, 8.34, 45.82], [5.22, 9.95, 44.88], [3.57, 8.34, 43.99], [5.22, 9.95, 43.09], [5.2, 11.56, 42.14], [3.55, 9.95, 41.42], [5.23, 8.34, 39.6], [3.55, 9.95, 38.87], [3.54, 11.56, 37.82], [5.22, 9.95, 37.09], [3.57, 8.34, 35.27], [5.22, 9.95, 34.55], [5.24, 8.34, 33.59], [3.55, 9.95, 32.69], [5.21, 11.56, 31.79], [5.22, 9.95, 30.83], [3.57, 8.34, 30.12], [5.22, 9.94, 28.29], [3.56, 8.33, 27.52], [3.55, 9.95, 26.64], [5.25, 8.36, 25.77], [3.64, 0.28, 46.5], [8.54, 11.56, 45.82], [5.31, 0.28, 44.88], [6.87, 11.56, 43.99], [5.31, 0.28, 43.09], [5.29, 1.89, 42.14], [3.64, 0.28, 41.42], [8.54, 11.56, 39.6], [3.64, 0.28, 38.87], [3.62, 1.89, 37.82], [5.31, 0.28, 37.09], [6.87, 11.56, 35.27], [5.31, 0.28, 34.55], [8.54, 11.56, 33.59], [3.64, 0.28, 32.69], [5.29, 1.89, 31.79], [5.31, 0.28, 30.83], [6.87, 11.56, 30.12], [5.31, 0.27, 28.28], [6.87, 11.56, 27.55], [3.63, 0.29, 26.62], [8.51, 11.53, 25.76], [0.3, 0.28, 46.5], [5.2, 11.56, 45.82], [1.97, 0.28, 44.88], [3.54, 11.56, 43.99], [1.97, 0.28, 43.09], [1.96, 1.89, 42.14], [0.3, 0.28, 41.42], [5.21, 11.56, 39.6], [0.3, 0.28, 38.87], [6.96, 1.89, 37.82], [1.97, 0.28, 37.09], [3.54, 11.56, 35.27], [1.97, 0.28, 34.55], [5.21, 11.56, 33.59], [0.3, 0.28, 32.69], [1.96, 1.89, 31.79], [1.97, 0.28, 30.83], [3.54, 11.56, 30.12], [1.95, 0.27, 28.28], [3.53, 11.56, 27.53], [0.29, 0.3, 26.52], [5.23, 11.52, 25.79], [3.61, 3.5, 46.5], [5.29, 1.89, 45.82], [5.28, 3.5, 44.88], [3.62, 1.89, 43.99], [5.28, 3.5, 43.09], [5.26, 5.11, 42.14], [3.61, 3.5, 41.42], [5.29, 1.89, 39.6], [3.61, 3.5, 38.87], [3.59, 5.12, 37.82], [5.28, 3.51, 37.09], [3.62, 1.89, 35.27], [5.28, 3.5, 34.55], [5.29, 1.89, 33.59], [3.61, 3.5, 32.69], [5.26, 5.12, 31.79], [5.28, 3.5, 30.83], [3.62, 1.89, 30.13], [5.28, 3.49, 28.32], [3.63, 1.89, 27.58], [3.6, 3.5, 26.65], [5.24, 1.97, 25.77], [6.95, 3.5, 46.5], [1.95, 1.89, 45.82], [1.94, 3.5, 44.88], [6.96, 1.89, 43.99], [1.94, 3.5, 43.09], [1.93, 5.11, 42.14], [6.95, 3.5, 41.42], [1.96, 1.89, 39.6], [6.95, 3.5, 38.87], [6.93, 5.12, 37.82], [1.94, 3.51, 37.09], [6.96, 1.89, 35.27], [1.94, 3.5, 34.55], [1.96, 1.89, 33.59], [6.95, 3.5, 32.69], [1.93, 5.12, 31.79], [1.94, 3.5, 30.83], [6.96, 1.89, 30.13], [1.94, 3.5, 28.33], [6.95, 1.89, 27.55], [6.96, 3.51, 26.63], [1.97, 1.94, 25.82]], "relaxed_positions_A": [[4.84, 3.84, 7.26], [5.19, 6.23, 7.94], [2.94, 3.09, 8.06], [2.57, 0.84, 7.63], [1.49, 4.1, 9.52], [5.8, 3.23, 9.57], [1.64, 6.43, 9.65], [5.57, 0.72, 9.83], [2.24, 0.7, 11.58], [2.47, 3.22, 11.72], [4.97, 6.44, 11.73], [4.86, 4.12, 11.8], [5.7, 0.9, 13.62], [1.61, 6.45, 13.74], [5.81, 3.22, 13.74], [1.35, 3.93, 13.87], [4.69, 3.93, 15.65], [4.95, 6.45, 15.78], [2.47, 3.22, 15.78], [2.36, 0.9, 15.9], [1.5, 4.13, 17.69], [5.81, 3.22, 17.81], [1.61, 6.45, 17.81], [5.55, 0.71, 17.93], [2.29, 0.66, 19.77], [2.5, 3.18, 19.78], [4.86, 6.43, 19.85], [4.83, 4.12, 19.95], [5.88, 0.9, 21.71], [7.9, 6.67, 21.96], [5.94, 3.26, 21.79], [1.38, 4.14, 21.79], [4.79, 3.55, 23.81], [0.46, 0.56, 23.86], [2.38, 3.47, 23.76], [3.61, 0.34, 24.56], [3.11, 10.29, 7.26], [3.46, 12.67, 7.94], [7.89, 9.53, 8.06], [7.52, 7.29, 7.63], [6.44, 10.55, 9.52], [4.07, 9.67, 9.57], [6.59, 12.88, 9.65], [3.84, 7.17, 9.83], [7.19, 7.14, 11.58], [7.41, 9.67, 11.72], [3.24, 12.89, 11.73], [3.13, 10.56, 11.8], [3.97, 7.35, 13.62], [6.56, 12.89, 13.74], [4.08, 9.67, 13.74], [6.3, 10.38, 13.87], [2.96, 10.38, 15.65], [3.22, 12.89, 15.78], [7.42, 9.67, 15.78], [7.31, 7.35, 15.9], [6.45, 10.57, 17.69], [4.08, 9.67, 17.81], [6.56, 12.89, 17.81], [3.82, 7.15, 17.93], [7.05, 7.21, 19.67], [7.45, 9.69, 19.83], [3.29, 12.86, 19.79], [3.13, 10.56, 20.02], [3.74, 7.41, 21.67], [6.78, 12.76, 21.9], [4.1, 9.71, 21.99], [6.36, 10.26, 22.04], [3.6, 9.95, 24.47], [3.93, 6.2, 23.79], [6.91, 9.91, 24.29], [6.95, 6.59, 24.5], [3.6, 6.72, 46.56], [5.28, 5.11, 45.88], [5.27, 6.72, 44.93], [3.62, 5.11, 44.05], [5.27, 6.72, 43.15], [5.26, 8.33, 42.2], [3.6, 6.72, 41.48], [5.29, 5.11, 39.66], [3.6, 6.72, 38.93], [3.59, 8.33, 37.88], [5.27, 6.72, 37.15], [3.62, 5.11, 35.33], [5.27, 6.72, 34.61], [5.29, 5.11, 33.65], [3.61, 6.72, 32.75], [5.26, 8.33, 31.85], [5.27, 6.72, 30.89], [3.62, 5.11, 30.17], [5.26, 6.73, 28.33], [3.63, 5.09, 27.6], [3.61, 6.71, 26.56], [5.36, 5.06, 25.87], [6.94, 6.72, 46.56], [1.95, 5.11, 45.88], [1.93, 6.72, 44.93], [6.96, 5.11, 44.05], [1.93, 6.72, 43.15], [8.59, 8.33, 42.2], [6.94, 6.72, 41.48], [1.95, 5.11, 39.66], [6.94, 6.72, 38.93], [6.93, 8.33, 37.88], [1.93, 6.72, 37.15], [6.95, 5.11, 35.33], [1.93, 6.72, 34.61], [1.95, 5.11, 33.65], [6.94, 6.72, 32.75], [8.6, 8.33, 31.85], [1.94, 6.72, 30.89], [6.96, 5.12, 30.18], [1.96, 6.73, 28.33], [6.96, 5.1, 27.63], [6.94, 6.72, 26.65], [1.92, 5.12, 25.87], [6.91, 9.94, 46.56], [8.59, 8.33, 45.88], [8.58, 9.94, 44.93], [6.93, 8.33, 44.05], [8.58, 9.94, 43.15], [8.56, 11.55, 42.2], [6.91, 9.94, 41.48], [8.59, 8.33, 39.66], [6.91, 9.94, 38.93], [6.9, 11.55, 37.88], [8.58, 9.94, 37.15], [6.93, 8.33, 35.33], [8.58, 9.94, 34.61], [8.6, 8.33, 33.65], [6.91, 9.94, 32.75], [8.57, 11.55, 31.85], [8.58, 9.94, 30.89], [6.93, 8.34, 30.18], [8.58, 9.94, 28.34], [6.93, 8.33, 27.57], [6.91, 9.94, 26.67], [8.59, 8.37, 25.75], [3.57, 9.94, 46.56], [5.26, 8.33, 45.88], [5.24, 9.94, 44.93], [3.59, 8.33, 44.05], [5.24, 9.94, 43.15], [5.23, 11.55, 42.2], [3.57, 9.94, 41.48], [5.26, 8.33, 39.66], [3.57, 9.94, 38.93], [3.56, 11.55, 37.88], [5.24, 9.94, 37.15], [3.59, 8.33, 35.33], [5.24, 9.94, 34.61], [5.26, 8.33, 33.65], [3.58, 9.94, 32.75], [5.23, 11.55, 31.85], [5.24, 9.94, 30.89], [3.59, 8.33, 30.18], [5.25, 9.94, 28.34], [3.59, 8.33, 27.56], [3.57, 9.94, 26.68], [5.27, 8.37, 25.78], [3.66, 0.27, 46.56], [8.56, 11.55, 45.88], [5.33, 0.27, 44.93], [6.9, 11.55, 44.05], [5.33, 0.27, 43.15], [5.31, 1.88, 42.2], [3.66, 0.27, 41.48], [8.57, 11.55, 39.66], [3.66, 0.27, 38.93], [3.65, 1.88, 37.88], [5.33, 0.27, 37.15], [6.9, 11.56, 35.33], [5.33, 0.27, 34.61], [8.57, 11.55, 33.65], [3.66, 0.27, 32.75], [5.32, 1.88, 31.85], [5.33, 0.27, 30.89], [6.9, 11.55, 30.18], [5.34, 0.26, 28.34], [6.9, 11.55, 27.59], [3.66, 0.27, 26.66], [8.55, 11.51, 25.78], [0.32, 0.27, 46.56], [5.23, 11.55, 45.88], [1.99, 0.27, 44.93], [3.56, 11.55, 44.05], [1.99, 0.27, 43.15], [1.98, 1.88, 42.2], [0.32, 0.27, 41.48], [5.23, 11.55, 39.66], [0.32, 0.27, 38.93], [6.98, 1.88, 37.88], [1.99, 0.27, 37.15], [3.56, 11.56, 35.33], [1.99, 0.27, 34.61], [5.23, 11.55, 33.65], [0.33, 0.27, 32.75], [1.98, 1.88, 31.85], [1.99, 0.27, 30.89], [3.56, 11.55, 30.17], [1.97, 0.26, 28.34], [3.56, 11.56, 27.57], [0.31, 0.29, 26.58], [5.24, 11.51, 25.82], [3.63, 3.49, 46.56], [5.31, 1.88, 45.88], [5.3, 3.5, 44.93], [3.65, 1.88, 44.05], [5.3, 3.5, 43.15], [5.29, 5.11, 42.2], [3.63, 3.5, 41.48], [5.32, 1.89, 39.66], [3.63, 3.5, 38.93], [3.62, 5.11, 37.88], [5.3, 3.5, 37.15], [3.65, 1.89, 35.33], [5.3, 3.5, 34.61], [5.32, 1.88, 33.65], [3.63, 3.5, 32.75], [5.29, 5.11, 31.85], [5.3, 3.5, 30.89], [3.65, 1.88, 30.17], [5.31, 3.49, 28.37], [3.65, 1.89, 27.61], [3.63, 3.5, 26.66], [5.25, 1.94, 25.81], [6.97, 3.49, 46.56], [1.98, 1.88, 45.88], [1.96, 3.5, 44.93], [6.98, 1.88, 44.05], [1.96, 3.5, 43.15], [1.95, 5.11, 42.2], [6.97, 3.5, 41.48], [1.98, 1.89, 39.66], [6.97, 3.5, 38.93], [6.95, 5.11, 37.88], [1.96, 3.5, 37.15], [6.98, 1.89, 35.33], [1.96, 3.5, 34.61], [1.98, 1.88, 33.65], [6.97, 3.5, 32.75], [1.95, 5.11, 31.85], [1.96, 3.5, 30.89], [6.98, 1.88, 30.18], [1.96, 3.49, 28.36], [6.97, 1.89, 27.58], [6.98, 3.52, 26.65], [2.01, 1.91, 25.87]], "largest_force_eV_per_A": 0.031}, "notes_on_the_results": {"warnings": ["The joined cell has rearranged, moving an atom of P in MgGeP₂ by 1.5 Å, and another search could end elsewhere.", "The crystals have begun to react or mix, and the values include that. These atoms have lost at least half of their shortest bonds to their own crystal, and are bonded to the other: 1 P of MgGeP₂ (from Ge to B), 2 P of MgGeP₂ (from Mg to B) and 1 Ge of MgGeP₂ (from P to Nb)."]}, "run_times": ["structure search with the learned potential PET-MAD and D3 (248 atoms): 495 s on 16 vCPUs (AMD EPYC).", "r²SCAN+rVV10 potentials and edges of a bulk crystal in our DFT code (8 atoms): 5 s on 16 vCPUs (AMD EPYC).", "HSE06 band edges of a bulk crystal in our DFT code (8 atoms): 10 s on 16 vCPUs (AMD EPYC).", "r²SCAN+rVV10 relaxation of a slab in our DFT code, 5 runs (72 to 248 atoms): 183 to 1,950 s each on 16 vCPUs (Intel Xeon).", "r²SCAN+rVV10 single point of a slab in our DFT code, 4 runs (176 to 248 atoms): 342 to 689 s each on 60 vCPUs (Intel Xeon).", "r²SCAN+rVV10 single point of a slab in our DFT code (72 atoms): 145 s on 16 vCPUs (Intel Xeon)."]}